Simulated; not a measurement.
{"reaction": "Rh(MeCp)(chd) + HI → Rh(chd)I + MeCpH", "what": "Protolysis in the gas: the I of HI takes the place of MeCp on Rh, and that leaves with its H.", "abbreviations": {"MeCpH": "1-methylcyclopentadiene, C6H8", "MeCp": "methylcyclopentadienyl, C6H7", "chd": "1,3-cyclohexadiene, C6H8"}, "about": "One reaction of two uncharged molecules in the gas. The first is a precursor for atomic layer or chemical vapour deposition, a fragment of one or the product of its earlier exchanges, and the other a co-reactant, etchant, by-product or radical that it may meet. Such reactions run where doses overlap, and are only analogues of those on a surface. The reaction was listed by rule, so the same pair may react faster in another way, and its molecules may never have been made. Each is taken as a monomer, though some, such as BH3 and many of Al's, dimerise. Formulas show which atoms are joined, and no multiple bonds.", "method": {"program": "PySCF 2.15.1, in Gaussian basis sets with density fitting. Elements beyond Kr have scalar-relativistic core potentials, and lighter ones no relativity.", "search": "The learned potential OrbMol-v2 searched each molecule's shapes, conformers and spins. It sought the path from random guesses with the bonds half made, and by drawing the free molecules together, and followed each saddle down on both sides. Isomers of one complex are taken to interconvert freely.", "structures": "The lowest few forms of each molecule and the lowest path's saddles were relaxed in ωB97X-D3(BJ), in def2-TZVP with def2-SVP on C and H. So were that path's intermediates, and the reactants' complex and the deepest one where the potential binds them by over 34 kJ/mol, in one whole spin. That functional also gave the harmonic vibrations (by finite differences), the dipoles, the Mayer bond orders and the Hirshfeld charges, whose free atoms are spherical, spin-restricted Hartree–Fock ones.", "energies": "Single points on those structures in def2-TZVPD, with no counterpoise correction. ωB97M-V is the main method, and each molecule has the spin that is lowest in it. Open shells are unrestricted, and so is a singlet saddle, pair's complex or molecule with a partly filled d shell, where ωB97X-D3(BJ) finds that lower. Those states were tested for stability only in that functional, from which the others start. The d⁰ molecules of Cr, Ru and Os were tested too, unless a doubt says otherwise, but are taken as open shells only where all four functionals prefer that by 8 kJ/mol or more, since exact exchange favours it. Other singlet molecules are restricted and untested. r²SCAN has no exact exchange, and usually puts barriers too low. Spin–orbit coupling is left out, but for the levels of free O, OH and halogen atoms, which are from separate first-order PBE0 runs in our DFT code.", "thermal_terms": "Ideal gases at 1 bar, of rigid rotors with unscaled harmonic vibrations, each in one conformer. The entropy of modes under about 100 cm⁻¹ is damped by Grimme's formula. All the methods share these terms.", "rates": "Transition-state theory from the free reactants over each saddle, with Eckart's tunnelling. That is in series with their meeting, as hard spheres 5 Å across, and with the products' parting, by detailed balance with such a meeting (or for a single product, with its falling apart at kT/h). They're forward rates, in the limit of high pressure, with any complex in a steady state. An error of 10 kJ/mol changes one eightfold at 300 °C. The shared entropies' error can be tenfold too, and isn't in the spread."}, "known_errors": ["Against measurements on small molecules, ωB97M-V missed three of our five marks. Its reaction enthalpies are off by 7 kJ/mol on average (8%) in 27 cases with no transition metal, which passed, and by 20 (24%) in 14 with one, which missed. Its 16 rates of abstraction are off threefold on average, which passed. Its 12 other rates are off twentyfold, and their changes between like cases by 106%, which missed. The worst are its only two of transition metals: Ti(NMe2)4 with NH3 is ten million times too slow, for no known reason, and Fe(CO)4 with H2, which changes spin, 20,000 times too fast. Its 20 activation energies are off by 7 kJ/mol (42%), which missed. In that order CCSD(T), which lacks that Ti case, is off by 6%, 16%, elevenfold, eightfold and 21%. Four more cases have no calculated rate. Nearly all the rates are of silanes and germanes, and none is of Mo, W, Ru, Rh or Ir, nor of an exchange between centres, a silylation, an addition to an oxo or a transfer of O.", "In 47 random cases with a rate, most of them small, a separate search from other random starts gave one over ten times higher in 1 (2%), by 300,000 times, and over ten times lower in 2.", "DFT refines only the potential's lowest saddle for a stage, unless that fails. "], "molecules": {"Rh(MeCp)(chd)": {"spin": "singlet", "reacting_bonds": ["Rh–C 2.20 Å, order 0.40; summed over that group's 5 donor atoms, 1.85"], "charges_e": ["Rh +0.33"], "dipole_D": 0.48, "symmetry_number": 1}, "HI": {"spin": "singlet", "reacting_bonds": ["H–I 1.61 Å, order 0.99"], "dipole_D": 0.51, "symmetry_number": 1}, "Rh(chd)I": {"spin": "singlet", "reacting_bonds": ["Rh–I 2.54 Å, order 0.95"], "charges_e": ["Rh +0.26"], "dipole_D": 5.91, "symmetry_number": 1}, "MeCpH": {"spin": "singlet", "reacting_bonds": ["H–C 1.11 Å, order 0.92"], "dipole_D": 0.74, "symmetry_number": 1}}, "reaction_enthalpy_at_298_K_kJ_mol": {"ωB97M-V": 61.9, "PW6B95-D3(BJ)": 56.3, "PBE0-D3(BJ)": 53.3, "r²SCAN-D4": 55.6, "range": "8.6 kJ/mol, 15% of their mean size", "signs": "agree"}, "of_which_zero_point_kJ_mol": 10.1, "reaction_entropy_at_298_K_J_mol_K": 48.6, "ωB97M-V_reaction_free_energy_at_1_bar_kJ_mol": {"100 °C": 43.8, "200 °C": 39.4, "300 °C": 35.1, "400 °C": 31.1}, "paths": [{"whole_spin": "singlet", "tries": 240, "path": "The lowest found. A lower one may exist.", "stages": [{"imaginary_mode_cm-1": "917i", "enthalpy_over_the_free_reactants_at_298_K_kJ_mol": {"ωB97M-V": 56.6, "PW6B95-D3(BJ)": 45.3, "PBE0-D3(BJ)": 32.7, "r²SCAN-D4": 27.4, "range": "29.2 kJ/mol, 72% of their mean size", "signs": "agree"}, "of_which_zero_point_kJ_mol": 0.1, "entropy_at_298_K_J_mol_K": -148.7, "parting": ["Rh–C 2.22 Å, order 0.40; summed over that group's 5 donor atoms, 1.75", "H–I 2.09 Å, order 0.46"], "forming": ["Rh–I 3.85 Å, order 0.06", "H–C 1.36 Å, order 0.45"], "charge_on_the_first_reactants_atoms_e": 0.41, "structure_Å": "Rh 0.00 0.00 0.00; C 2.34 1.90 1.54; H 2.81 2.09 2.52; H 3.13 1.80 0.79; H 1.71 2.77 1.30; C 1.50 0.67 1.60; C 1.82 -0.62 1.11; H 2.74 -0.87 0.59; C 0.76 -1.54 1.43; H 0.74 -2.60 1.20; C -0.27 -0.80 2.05; H -1.21 -1.20 2.42; C 0.17 0.60 2.22; H -0.10 1.18 3.10; C -0.20 1.12 -1.75; H 0.07 2.18 -1.71; C -1.49 0.67 -1.32; H -2.21 1.39 -0.91; C -1.63 -0.73 -1.18; H -2.52 -1.09 -0.65; C -1.05 -1.70 -2.20; H -1.76 -1.82 -3.03; H -0.96 -2.69 -1.73; C 0.32 -1.21 -2.70; H 1.09 -1.98 -2.54; H 0.30 -1.01 -3.79; C 0.73 0.06 -1.98; H 1.78 0.35 -2.09; I -1.31 3.42 1.17; H -0.53 1.51 1.49"}], "lowest_complexes_found": [{"what": "the products' complex", "enthalpy_over_the_free_reactants_at_298_K_kJ_mol": {"ωB97M-V": -44.9, "PW6B95-D3(BJ)": -47.1, "PBE0-D3(BJ)": -54.0, "r²SCAN-D4": -54.4, "range": "9.5 kJ/mol, 19% of their mean size", "signs": "agree"}, "entropy_at_298_K_J_mol_K": -164.1, "parting": ["Rh–C 2.15 Å, order 0.48; summed over that group's 5 donor atoms, 2.02", "H–I 2.73 Å, order 0.00"], "forming": ["Rh–I 2.67 Å, order 0.76", "H–C 1.10 Å, order 0.94"], "charge_on_the_first_reactants_atoms_e": 0.27}]}], "rates": {"°C": [100, 200, 300, 400], "log10_rate_constant_cm3_per_molecule_and_s": {"ωB97M-V": [-22.2, -20.4, -19.2, -18.4], "PW6B95-D3(BJ)": [-20.6, -19.2, -18.2, -17.5], "PBE0-D3(BJ)": [-18.8, -17.8, -17.0, -16.5], "r²SCAN-D4": [-18.1, -17.2, -16.6, -16.1], "range": [4.1, 3.2, 2.6, 2.3]}, "ωB97M-V_log10_chance_per_collision": [-12.6, -10.8, -9.7, -8.9], "ωB97M-V_limited_at_300_°C_by": "a saddle", "ωB97M-V_tunnelling_factor_at_the_highest_saddle": [1.0, 1.0, 1.0, 1.0]}, "run_times": ["search over shapes, conformers and spins, with the learned potential OrbMol-v2 (28 atoms): 198 s on 16 vCPUs (AMD EPYC).", "ωB97X-D3(BJ) relaxations and vibrations, and single points in four functionals, in PySCF, 2 runs (16 to 28 atoms): 1,387 to 5,480 s each on 8 vCPUs (AMD EPYC).", "search over shapes, conformers and spins, with the learned potential OrbMol-v2, 3 runs (2 to 16 atoms): 7 to 46 s each on 4 vCPUs (AMD EPYC, Intel Xeon).", "ωB97X-D3(BJ) relaxations and vibrations, and single points in four functionals, in PySCF, 2 runs (2 to 14 atoms): 11 to 354 s each on 4 vCPUs (AMD EPYC).", "search for a reaction's path, with the learned potential OrbMol-v2, 2 runs (30 atoms): 2,615 to 2,674 s each on 16 vCPUs (AMD EPYC).", "ωB97X-D3(BJ) saddle search and vibrations, and single points in four functionals, in PySCF (30 atoms): 3,882 s on 16 vCPUs (Intel Xeon).", "ωB97X-D3(BJ) relaxation of a complex, its vibrations, and single points in four functionals, in PySCF (30 atoms): 7,643 s on 16 vCPUs (AMD EPYC)."]}